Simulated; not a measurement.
{"property": "ideal shear strength", "host": "GaP", "host_structure": "zinc-blende", "load": "shear on (1 1 1) along [1 -1 0]", "series": ["Ideal strengths of zinc-blende GaP", "The ideal strength of zinc-blende crystals in shear on (1 1 1) along [1 -1 0]"], "definition": "The crystal's (1 1 1) planes, whose normal is z, are sheared evenly towards [1 -1 0], which is x, with its atoms and the other five stresses relaxed. The ideal strength is the first peak of the true stress against the engineering strain, along a path that keeps the cell's periodicity and the symmetry that the load leaves. It is an upper bound for a crystal with no defects, and real ones usually fail far below it.", "method": "r²SCAN, PBEsol and RPBE each relaxed the crystal and followed its own path, in VASP 6.6.1 (a patched build), in a cell of 2 atoms with 5,832 k-points and Gaussian smearing of 0.1 eV. All values are from plane waves to 600 eV and the PAW datasets Ga_h and P_h. Stresses were corrected for the basis's Pulay stress. An optimiser of ours relaxed whatever the load's symmetry leaves free, until what was left should change the stress by about 1% or 0.02 GPa, though a point, even the peak, can be some 6% high where the crystal is about to give way. The highest point was then nudged, within that symmetry, and relaxed again more tightly. A fall of under 2% or 0.03 GPa isn't counted as a peak. The peak is the highest calculated point, so its strain can be off by half a step, and its stress can be about 2% low. HSE06 is a single point at r²SCAN's peak, on 125 k-points. Its stress is the slope of its energy along that path, with r²SCAN's change to the finer mesh added, so it only estimates its own peak. The runs had no spin, and at the highest stress a start from parallel moments found no lower state. r²SCAN's path was tested near its highest stress, and further back if it was unstable there. The test took the phonons by finite displacements (Phonopy), at the 16 wavevectors of a supercell of 32 atoms with 64 k-points, and long waves in every direction from the elastic constants under that stress. It misses instabilities at other wavevectors, and any that has healed by that strain. Wavevectors are in the conventional cell's reciprocal vectors. Gaps are those on the k-mesh. There is no spin–orbit coupling, zero-point motion or temperature.", "known_errors": "On the cases calculated so far, the main method missed its check against published measurements, most of them taken from abstracts or at second hand: a crystal's lowest limit in shear differed from the stress at an indenter's first pop-in by 38% (1.9 GPa) at the median of 22 crystals, and was the higher in 12, and the order was right in 83% of the pairs whose measurements differ by over 30%. In a sample of cases, a finer k-mesh with less smearing moved most peaks by under 1%, but several metals' by up to 7%. Where a curve pauses, the mesh can also decide whether that pause counts as the first peak, and so change the value severalfold. Single points in a second code, our DFT code, on the same structures gave most peak stresses within 2%, and all over 1 GPa within 6%. Where PBEsol's peak was estimated in the same way as HSE06's, as a test, it missed that functional's own by 1% at the median, but by over 10% in a few cases.", "doubts": ["Some of these results are doubtful; see the notes after them."], "peak_stress_GPa": {"r2SCAN": 9.54, "PBEsol": 7.76, "RPBE": 8.13, "HSE06": 10.3}, "agreement": "The methods span 2.54 GPa, or 28% of their mean size.", "strain_at_the_peak_percent": {"r2SCAN": 31.5, "PBEsol": 28.0, "RPBE": 31.5}, "how_the_path_ends": {"r2SCAN, PBEsol and RPBE": "The stress passes through a smooth peak."}, "earlier_instability": "In r²SCAN no tested phonon or long wave is clearly unstable at a strain of 28.0%, where the stress is 98% of its highest.", "peak_stress_over_modulus_under_this_load_r2SCAN": 0.2, "unstrained_crystal": {"space_group": "F-43m (216)", "conventional_cell_to_which_the_indices_refer": {"r2SCAN": {"a_ang": 5.452}, "PBEsol": {"a_ang": 5.441}, "RPBE": {"a_ang": 5.555}}, "modulus_under_this_load_from_the_elastic_constants_r2SCAN_GPa": 48, "the_same_from_a_parabola_through_the_path's_first_three_points_r2SCAN_GPa": 48, "structure_r2SCAN": {"cell_ang": [[-1.928, -1.113, 3.148], [1.928, -1.113, 3.148], [0.0, 2.226, 3.148]], "atoms_ang": ["Ga 0.000 0.000 0.000", "P 0.000 0.000 2.361"]}}, "path_r2SCAN": {"columns": ["strain_percent", "stress_GPa", "energy_meV_per_atom", "volume_change_percent", "strain_along_z_percent", "the_Ga–P_bond_that_stretches_most_ang", "gap_eV"], "rows": ["0.0 | 0.0 | 0.0 | 0.0 | 0.0 | 2.361 | 1.85", "1.4 | 0.67 | 0.6 | 0.0 | 0.0 | 2.361 | 1.75", "3.5 | 1.67 | 3.7 | 0.0 | 0.0 | 2.362 | 1.57", "7.0 | 3.28 | 14.7 | -0.1 | 0.1 | 2.366 | 1.27", "10.5 | 4.77 | 32.8 | -0.2 | 0.2 | 2.372 | 0.95", "14.0 | 6.1 | 57.2 | -0.3 | 0.3 | 2.381 | 0.63", "17.5 | 7.27 | 87.6 | -0.5 | 0.3 | 2.392 | 0.33", "21.0 | 8.21 | 123.2 | -0.8 | 0.4 | 2.405 | 0.0", "24.5 | 8.97 | 162.9 | -1.2 | 0.3 | 2.42 | 0.0", "28.0 | 9.39 | 205.3 | -1.8 | 0.2 | 2.434 | 0.0", "31.5 | 9.54 | 249.6 | -2.5 | -0.1 | 2.448 | 0.0", "35.0 | 9.42 | 294.0 | -3.4 | -0.5 | 2.463 | 0.0", "38.5 | 9.16 | 336.9 | -4.3 | -0.8 | 2.483 | 0.0"]}, "tests_of_stability_r2SCAN": {"columns": ["strain_percent", "lowest_phonon", "stiffness_of_the_softest_long_wave_GPa"], "rows": ["28.0 | 2.26 THz at q = (0, 0.5, 0.5) | 6.0"]}, "path_PBEsol_strain_percent_and_stress_GPa": "0.0 0.0; 1.4 0.61; 3.5 1.52; 7.0 2.98; 10.5 4.33; 14.0 5.53; 17.5 6.52; 21.0 7.23; 24.5 7.6; 28.0 7.76; 31.5 7.58; 35.0 7.31", "path_RPBE_strain_percent_and_stress_GPa": "0.0 0.0; 1.4 0.58; 3.5 1.45; 7.0 2.85; 10.5 4.16; 14.0 5.33; 17.5 6.34; 21.0 7.15; 24.5 7.76; 28.0 8.1; 31.5 8.13; 35.0 7.97", "at_the_highest_stress_r2SCAN": {"space_group": "P1 (1)", "stresses_xx_yy_zz_yz_xz_xy_GPa_tension_positive": [0.0, -0.01, 0.01, 0.0, 9.54, 0.0], "bonds_in_the_cell_with_their_lengths_unstrained_and_here_ang": ["1 Ga–P: 2.36 to 2.45", "1 Ga–P: 2.36 to 2.43", "1 Ga–P: 2.36 to 2.36", "1 Ga–P: 2.36 to 2.33"], "structure": {"cell_ang": [[-0.95, -1.488, 3.144], [2.753, -1.488, 3.144], [1.172, 1.904, 3.144]], "atoms_ang": ["Ga -0.045 -0.001 0.036", "P 0.788 -0.267 2.322"]}}, "gaps_there_on_HSE06's_mesh_eV": {"HSE06": 0.0, "r2SCAN": 0.0}, "notes_on_the_results": {"doubts": ["HSE06's estimate is rough, since on its coarser k-mesh the same estimate of r²SCAN's own stress is 7% off."]}, "run_times": ["r²SCAN relaxation of the crystal, in VASP (2 atoms): 172 s on 16 vCPUs (AMD EPYC).", "r²SCAN relaxations along the path, in VASP, 7 runs (2 atoms): 1,239 to 2,295 s each on 16 vCPUs (AMD EPYC, Intel Xeon).", "r²SCAN single point at the peak, and a trial of moments, in VASP (2 atoms): 1,464 s on 16 vCPUs (AMD EPYC).", "HSE06 single point at the peak, in VASP (2 atoms): 224 s on 32 vCPUs (Intel Xeon).", "r²SCAN single point at the peak, in VASP (2 atoms): 24 s on 16 vCPUs (AMD EPYC).", "r²SCAN phonons and stiffness of the unstrained crystal, in VASP (32 atoms): 3,391 s on 32 vCPUs (AMD EPYC).", "r²SCAN phonons and stiffness of the strained crystal, in VASP (32 atoms): 20,106 s on 32 vCPUs (AMD EPYC).", "PBEsol relaxation of the crystal, in VASP (2 atoms): 17 s on 16 vCPUs (AMD EPYC).", "PBEsol relaxations along the path, in VASP, 2 runs (2 atoms): 917 to 1,280 s each on 16 vCPUs (Intel Xeon).", "RPBE relaxation of the crystal, in VASP (2 atoms): 32 s on 16 vCPUs (AMD EPYC).", "RPBE relaxations along the path, in VASP, 3 runs (2 atoms): 766 to 1,362 s each on 16 vCPUs (AMD EPYC, Intel Xeon)."]}